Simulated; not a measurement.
{"reaction": "RhCl(CO)2 + AlH3 → RhH(CO)2 + AlH2Cl", "what": "Exchange of ligands in the gas: Cl on Rh changes places with H on the Al of AlH3.", "about": "One reaction of two uncharged molecules in the gas. The first is a precursor for atomic layer or chemical vapour deposition, a fragment of one or the product of its earlier exchanges, and the other a co-reactant, etchant, by-product or radical that it may meet. Such reactions run where doses overlap, and are only analogues of those on a surface. The reaction was listed by rule, so the same pair may react faster in another way, and its molecules may never have been made. Each is taken as a monomer, though some, such as BH3 and many of Al's, dimerise. Formulas show which atoms are joined, and no multiple bonds.", "method": {"program": "PySCF 2.15.1, in Gaussian basis sets with density fitting. Elements beyond Kr have scalar-relativistic core potentials, and lighter ones no relativity.", "search": "The learned potential OrbMol-v2 searched each molecule's shapes, conformers and spins. It sought the path from random guesses with the bonds half made, and by drawing the free molecules together, and followed each saddle down on both sides. Isomers of one complex are taken to interconvert freely.", "structures": "The lowest few forms of each molecule and the lowest path's saddles were relaxed in ωB97X-D3(BJ), in def2-TZVP with def2-SVP on C and H. So were that path's intermediates, and the reactants' complex and the deepest one where the potential binds them by over 34 kJ/mol, in one whole spin. That functional also gave the harmonic vibrations (by finite differences), the dipoles, the Mayer bond orders and the Hirshfeld charges, whose free atoms are spherical, spin-restricted Hartree–Fock ones.", "energies": "Single points on those structures in def2-TZVPD, with no counterpoise correction. ωB97M-V is the main method, and each molecule has the spin that is lowest in it. Open shells are unrestricted, and so is a singlet saddle, pair's complex or molecule with a partly filled d shell, where ωB97X-D3(BJ) finds that lower. Those states were tested for stability only in that functional, from which the others start. The d⁰ molecules of Cr, Ru and Os were tested too, unless a doubt says otherwise, but are taken as open shells only where all four functionals prefer that by 8 kJ/mol or more, since exact exchange favours it. Other singlet molecules are restricted and untested. r²SCAN has no exact exchange, and usually puts barriers too low. Spin–orbit coupling is left out, but for the levels of free O, OH and halogen atoms, which are from separate first-order PBE0 runs in our DFT code.", "CCSD(T)": "On restricted Hartree–Fock orbitals with a frozen core, in def2-TZVPP, plus MP2's change on going to def2-QZVPP. It isn't extrapolated to a complete basis. Transition metals' outer s and p shells, and the d shells of Ga to Br and In to I, are correlated in these valence bases with no counterpoise correction, which overbinds their saddles and complexes (by up to 26 kJ/mol, or 39%, in a few tests in MP2).", "thermal_terms": "Ideal gases at 1 bar, of rigid rotors with unscaled harmonic vibrations, each in one conformer. The entropy of modes under about 100 cm⁻¹ is damped by Grimme's formula. All the methods share these terms.", "rates": "Transition-state theory from the free reactants over each saddle, with Eckart's tunnelling. That is in series with their meeting, as hard spheres 5 Å across, and with the products' parting, by detailed balance with such a meeting (or for a single product, with its falling apart at kT/h). They're forward rates, in the limit of high pressure, with any complex in a steady state. An error of 10 kJ/mol changes one eightfold at 300 °C. The shared entropies' error can be tenfold too, and isn't in the spread."}, "known_errors": ["Against measurements on small molecules, ωB97M-V missed three of our five marks. Its reaction enthalpies are off by 7 kJ/mol on average (8%) in 27 cases with no transition metal, which passed, and by 20 (24%) in 14 with one, which missed. Its 16 rates of abstraction are off threefold on average, which passed. Its 12 other rates are off twentyfold, and their changes between like cases by 106%, which missed. The worst are its only two of transition metals: Ti(NMe2)4 with NH3 is ten million times too slow, for no known reason, and Fe(CO)4 with H2, which changes spin, 20,000 times too fast. Its 20 activation energies are off by 7 kJ/mol (42%), which missed. In that order CCSD(T), which lacks that Ti case, is off by 6%, 16%, elevenfold, eightfold and 21%. Four more cases have no calculated rate. Nearly all the rates are of silanes and germanes, and none is of Mo, W, Ru, Rh or Ir, nor of an exchange between centres, a silylation, an addition to an oxo or a transfer of O.", "In 47 random cases with a rate, most of them small, a separate search from other random starts gave one over ten times higher in 1 (2%), by 300,000 times, and over ten times lower in 2.", "DFT refines only the potential's lowest saddle for a stage, unless that fails. "], "molecules": {"RhCl(CO)2": {"spin": "singlet", "reacting_bonds": ["Rh–Cl 2.24 Å, order 0.84"], "charges_e": ["Rh +0.27"], "dipole_D": 3.4, "symmetry_number": 1}, "AlH3": {"spin": "singlet", "reacting_bonds": ["Al–H 1.59 Å, order 0.95"], "charges_e": ["Al +0.49"], "dipole_D": 0.0, "symmetry_number": 6}, "RhH(CO)2": {"spin": "singlet", "reacting_bonds": ["Rh–H 1.52 Å, order 0.92"], "charges_e": ["Rh +0.08"], "dipole_D": 1.56, "symmetry_number": 1}, "AlH2Cl": {"spin": "singlet", "reacting_bonds": ["Al–Cl 2.10 Å, order 1.18"], "charges_e": ["Al +0.52"], "dipole_D": 1.3, "symmetry_number": 2}}, "reaction_enthalpy_at_298_K_kJ_mol": {"ωB97M-V": -82.6, "PW6B95-D3(BJ)": -79.7, "PBE0-D3(BJ)": -76.8, "r²SCAN-D4": -71.1, "CCSD(T)": -79.8, "range": "11.5 kJ/mol, 15% of their mean size", "signs": "agree"}, "of_which_zero_point_kJ_mol": 2.4, "reaction_entropy_at_298_K_J_mol_K": 22.1, "ωB97M-V_reaction_free_energy_at_1_bar_kJ_mol": {"100 °C": -91.0, "200 °C": -93.4, "300 °C": -95.9, "400 °C": -98.5}, "paths": [{"whole_spin": "singlet", "tries": 64, "path": "The lowest found. A lower one may exist.", "stages": [{"no_barrier": "On the potential the free reactants can fall together into an intermediate with both the old and the new bonds with no barrier. ωB97X-D3(BJ) single points at 23 places on that approach, from +1 to -275 kJ/mol over those molecules in their lowest spins, show none over 4 kJ/mol, though one between two of them wouldn't show, and that functional and basis tend to bind more than ωB97M-V does."}, {"saddle_between": "an intermediate with both the old and the new bonds and the products' complex, by descents in DFT", "imaginary_mode_cm-1": "249i", "enthalpy_over_the_free_reactants_at_298_K_kJ_mol": {"ωB97M-V": -206.5, "PW6B95-D3(BJ)": -207.3, "PBE0-D3(BJ)": -206.3, "r²SCAN-D4": -206.6, "CCSD(T)": -204.1, "range": "3.2 kJ/mol, 2% of their mean size", "signs": "agree"}, "of_which_zero_point_kJ_mol": 10.9, "entropy_at_298_K_J_mol_K": -161.6, "parting": ["Rh–Cl 2.59 Å, order 0.33", "Al–H 1.82 Å, order 0.40"], "forming": ["Rh–H 1.69 Å, order 0.47", "Al–Cl 2.20 Å, order 0.84"], "other_bonds_between_the_two": ["Rh–Al 2.46 Å, order 0.40", "Rh–H 2.22 Å, order 0.15"], "charge_on_the_first_reactants_atoms_e": 0.01, "structure_Å": "Rh 0.00 0.00 0.00; C 0.03 1.76 -0.57; O 0.08 2.86 -0.88; C -1.23 -0.53 -1.37; O -1.94 -0.88 -2.18; Cl 1.05 -2.32 0.47; Al 0.75 -0.92 2.15; H 1.63 -1.01 3.44; H -0.84 -0.64 1.96; H 1.19 0.51 1.10"}], "lowest_complexes_found": [{"what": "the products' complex", "enthalpy_over_the_free_reactants_at_298_K_kJ_mol": {"ωB97M-V": -286.4, "PW6B95-D3(BJ)": -280.2, "PBE0-D3(BJ)": -283.6, "r²SCAN-D4": -279.2, "range": "7.2 kJ/mol, 3% of their mean size", "signs": "agree"}, "entropy_at_298_K_J_mol_K": -150.0, "parting": ["Rh–Cl 3.93 Å, order 0.00", "Al–H 1.79 Å, order 0.45"], "forming": ["Rh–H 1.69 Å, order 0.46", "Al–Cl 2.10 Å, order 1.15"], "other_bonds_between_the_two": ["Rh–Al 2.47 Å, order 0.48", "Rh–H 1.69 Å, order 0.46"], "charge_on_the_first_reactants_atoms_e": -0.04}, {"what": "an intermediate with both the old and the new bonds", "enthalpy_over_the_free_reactants_at_298_K_kJ_mol": {"ωB97M-V": -243.1, "PW6B95-D3(BJ)": -240.7, "PBE0-D3(BJ)": -241.8, "r²SCAN-D4": -239.4, "range": "3.7 kJ/mol, 2% of their mean size", "signs": "agree"}, "entropy_at_298_K_J_mol_K": -154.3, "parting": ["Rh–Cl 2.39 Å, order 0.45", "Al–H 1.77 Å, order 0.41"], "forming": ["Rh–H 1.68 Å, order 0.49", "Al–Cl 2.24 Å, order 0.73"], "other_bonds_between_the_two": ["Rh–Al 2.73 Å, order 0.26"], "charge_on_the_first_reactants_atoms_e": 0.09}, {"what": "the reactants' complex", "enthalpy_over_the_free_reactants_at_298_K_kJ_mol": {"ωB97M-V": -158.6, "PW6B95-D3(BJ)": -149.1, "PBE0-D3(BJ)": -151.2, "r²SCAN-D4": -151.6, "range": "9.5 kJ/mol, 6% of their mean size", "signs": "agree"}, "entropy_at_298_K_J_mol_K": -149.5, "parting": ["Rh–Cl 2.32 Å, order 0.92", "Al–H 1.91 Å, order 0.33"], "forming": ["Rh–H 1.63 Å, order 0.63", "Al–Cl 4.29 Å, order 0.04"], "other_bonds_between_the_two": ["Rh–Al 2.35 Å, order 0.86"], "charge_on_the_first_reactants_atoms_e": 0.01}]}], "rates": {"°C": [100, 200, 300, 400], "log10_rate_constant_cm3_per_molecule_and_s": {"ωB97M-V": [-9.4, -9.3, -9.3, -9.2], "PW6B95-D3(BJ)": [-9.4, -9.3, -9.3, -9.2], "PBE0-D3(BJ)": [-9.4, -9.3, -9.3, -9.2], "r²SCAN-D4": [-9.4, -9.3, -9.3, -9.2], "CCSD(T)": [-9.4, -9.3, -9.3, -9.2], "range": [0.0, 0.0, 0.0, 0.0]}, "ωB97M-V_log10_chance_per_collision": [0.0, 0.0, 0.0, 0.0], "ωB97M-V_limited_at_300_°C_by": "the reactants' meeting, so this is only a ceiling, and the need to line up can make the real rate far lower", "ωB97M-V_tunnelling_factor_at_the_highest_saddle": [1.0, 1.0, 1.0, 1.0]}, "doubts": ["Some of these results are doubtful; see the notes after them."], "notes_on_the_results": {"doubts": ["Its highest saddle lies below the free reactants in electronic energy, where transition-state theory overstates the rate.", "At 100 °C and 1 bar a complex's free energy in ωB97M-V is 139 kJ/mol under both the free reactants' and the products'. So once collisions have cooled it the pair can be held there, and the products may come far more slowly than this rate, which counts only free reactants."]}, "run_times": ["search over shapes, conformers and spins, with the learned potential OrbMol-v2, 4 runs (4 to 6 atoms): 13 to 26 s each on 4 vCPUs (AMD EPYC, Intel Xeon).", "ωB97X-D3(BJ) relaxations and vibrations, and single points in four functionals, in PySCF, 2 runs (6 atoms): 927 to 1,873 s each on 16 vCPUs (AMD EPYC).", "ωB97X-D3(BJ) relaxations and vibrations, and single points in four functionals, in PySCF, 2 runs (4 atoms): 15 to 25 s each on 4 vCPUs (AMD EPYC).", "search for a reaction's path, with the learned potential OrbMol-v2 (10 atoms): 192 s on 16 vCPUs (AMD EPYC).", "ωB97X-D3(BJ) single points along a path, in PySCF (10 atoms): 423 s on 8 vCPUs (AMD EPYC).", "ωB97X-D3(BJ) saddle search and vibrations, and single points in four functionals, in PySCF (10 atoms): 1,668 s on 8 vCPUs (AMD EPYC).", "ωB97X-D3(BJ) relaxation of a complex, its vibrations, and single points in four functionals, in PySCF, 3 runs (10 atoms): 553 to 761 s each on 8 vCPUs (AMD EPYC, Intel Xeon).", "CCSD(T) in a triple-zeta basis, and MP2 in that and a quadruple-zeta one, in PySCF (10 atoms): 958 s on 16 vCPUs (AMD EPYC).", "CCSD(T) in a triple-zeta basis, and MP2 in that and a quadruple-zeta one, in PySCF, 2 runs (6 atoms): 528 to 564 s each on 8 vCPUs (AMD EPYC).", "CCSD(T) in a triple-zeta basis, and MP2 in that and a quadruple-zeta one, in PySCF, 2 runs (4 atoms): 7 to 17 s each on 4 vCPUs (AMD EPYC)."]}